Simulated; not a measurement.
{"series": "A film of Hf₀.₅Zr₀.₅O₂, 8 cation planes thick, at the polar bulk's lattice, between N-ended TiN(111) electrodes", "what_changes": "the film's phase, on a face of the fluorite's cube", "about": "These values are gathered from the members' own records, and the series may have further members that aren't given here. A pair of members is compared in the methods that have both. The methods disagree on it if two put it in opposite orders, each by more than any stated margin, and it's otherwise too close to tell if one is within that margin. Signs are counted likewise. A percentage is null where the mean size is within the margin. Agreement between methods doesn't show that they're right.", "quantities": [{"quantity": "the mean of the two faces' electron barriers, with HSE06's band edges, in eV", "methods_and_checks": ["Each is a shorted, periodic stack at 0 K, relaxed in r²SCAN+rVV10 in VASP from one domain, with interfaces that the learned potential PET-MAD proposed. The other methods are single points on that structure. The electrodes are strained onto the film, by amounts and in cells that can differ between members. An alloy is one ordered arrangement. A stack with an electrode of pure Fe, Co or Ni has collinear spin, and any other has no spin, even if it's magnetic. A barrier is the distance from the Fermi level to the film's band edge, extrapolated to its outermost cations along the straight line of the electrostatic potential at its middle's atoms, whose slope is the field. In a polar (001) fluorite that line is fitted with a tail from each face, which falls to 31% a plane, so its field is the one that the middle would have without the faces' distortions. The values with HSE06's edges are r²SCAN+rVV10's, moved by HSE06's shift of the edge in the film's bulk, so for one bulk their changes are r²SCAN+rVV10's own. These ideal interfaces miss our marks against measured ones, which are rough, oxidised and full of defects. Our 52 barriers with HSE06's edges are a mean of 0.6 eV (28%) off, counting three that we couldn't calculate as wholly wrong, and their changes between electrodes 0.47 eV (94%), with 71% of signs right. In GaN the Fermi level always came out too near the valence band, by up to 1.2 eV. In our own tests, HSE06 in the whole stack differed from its edges alone by a mean of 0.15 eV, and by up to 0.7 (25%). An electrode twice as thick moved two stacks' barriers by up to 0.07 eV (3%), and Quantum ESPRESSO matched VASP's PBEsol barriers to a mean of 0.01 eV (under 1%). Faces of nearly the same energy can have very different barriers, and the search can miss a lower one. Between HfO₂, Hf₀.₅Zr₀.₅O₂ and ZrO₂ on one electrode, beyond the usual shift between those films, 30% of the barriers differed by over 0.25 eV (14% of their mean), and the worst by 2.5 eV, which can reverse the change on switching. So such a difference may come from the face that was found, and not from the film or electrode."], "members": [{"member": "monoclinic (P2₁/c)", "note": "The film is reconstructed at a face, which can move a barrier by several tenths of an eV. It has doubts on a distorted electrode.", "HSE06's edges on r²SCAN+rVV10's line-up": 2.29}, {"member": "polar (Pca2₁)", "note": "The film is reconstructed at a face, which can move a barrier by several tenths of an eV. It has doubts on a distorted electrode.", "HSE06's edges on r²SCAN+rVV10's line-up": 3.92}]}, {"quantity": "the mean of the two faces' electron barriers, in eV", "methods_and_checks": ["Each is a shorted, periodic stack at 0 K, relaxed in r²SCAN+rVV10 in VASP from one domain, with interfaces that the learned potential PET-MAD proposed. The other methods are single points on that structure. The electrodes are strained onto the film, by amounts and in cells that can differ between members. An alloy is one ordered arrangement. A stack with an electrode of pure Fe, Co or Ni has collinear spin, and any other has no spin, even if it's magnetic. A barrier is the distance from the Fermi level to the film's band edge, extrapolated to its outermost cations along the straight line of the electrostatic potential at its middle's atoms, whose slope is the field. In a polar (001) fluorite that line is fitted with a tail from each face, which falls to 31% a plane, so its field is the one that the middle would have without the faces' distortions. These ideal interfaces miss our marks against measured ones, which are rough, oxidised and full of defects. Our 52 barriers with HSE06's edges are a mean of 0.6 eV (28%) off, counting three that we couldn't calculate as wholly wrong, and their changes between electrodes 0.47 eV (94%), with 71% of signs right. In GaN the Fermi level always came out too near the valence band, by up to 1.2 eV. In our own tests, HSE06 in the whole stack differed from its edges alone by a mean of 0.15 eV, and by up to 0.7 (25%). An electrode twice as thick moved two stacks' barriers by up to 0.07 eV (3%), and Quantum ESPRESSO matched VASP's PBEsol barriers to a mean of 0.01 eV (under 1%). Faces of nearly the same energy can have very different barriers, and the search can miss a lower one. Between HfO₂, Hf₀.₅Zr₀.₅O₂ and ZrO₂ on one electrode, beyond the usual shift between those films, 30% of the barriers differed by over 0.25 eV (14% of their mean), and the worst by 2.5 eV, which can reverse the change on switching. So such a difference may come from the face that was found, and not from the film or electrode."], "members": [{"member": "monoclinic (P2₁/c)", "note": "The film is reconstructed at a face, which can move a barrier by several tenths of an eV. It has doubts on a distorted electrode.", "r²SCAN+rVV10": 1.9, "PBEsol": 1.64, "LDA": 1.6, "RPBE": 1.71}, {"member": "polar (Pca2₁)", "note": "The film is reconstructed at a face, which can move a barrier by several tenths of an eV. It has doubts on a distorted electrode.", "r²SCAN+rVV10": 3.5, "PBEsol": 3.13, "LDA": 3.09, "RPBE": 3.19, "TASK": 3.98}], "agreement": {"margin": 0.05, "all methods": {"on_each_member's_sign": {"agree": 2, "disagree": 0}, "on_each_pair's_order": {"agree": 1, "disagree": 0}}, "PBEsol against r²SCAN+rVV10": {"on_each_member's_sign": {"agree": 2, "disagree": 0}, "on_each_pair's_order": {"agree": 1, "disagree": 0}, "mean_difference": -0.315, "mean_absolute_difference_as_percent_of_the_mean_size": 11.7, "mean_absolute_difference_in_changes_between_members_as_percent_of_their_mean_size": 6.9}, "LDA against r²SCAN+rVV10": {"on_each_member's_sign": {"agree": 2, "disagree": 0}, "on_each_pair's_order": {"agree": 1, "disagree": 0}, "mean_difference": -0.355, "mean_absolute_difference_as_percent_of_the_mean_size": 13.1, "mean_absolute_difference_in_changes_between_members_as_percent_of_their_mean_size": 6.9}, "RPBE against r²SCAN+rVV10": {"on_each_member's_sign": {"agree": 2, "disagree": 0}, "on_each_pair's_order": {"agree": 1, "disagree": 0}, "mean_difference": -0.25, "mean_absolute_difference_as_percent_of_the_mean_size": 9.3, "mean_absolute_difference_in_changes_between_members_as_percent_of_their_mean_size": 7.5}}}]}